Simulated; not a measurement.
{"material": "amorphous Si₄₈Mg₃₉Ta₁₃ oxide", "family": "silicate, aluminate and oxynitride glasses", "design": {"Al": 0, "Mg": 39, "Sr": 0, "La": 0, "Y": 0, "Sc": 0, "Ta": 13, "Ti": 0, "nitrogen": 0}, "nominal_atomic_percent": {"Si": 17.94, "Mg": 14.58, "Ta": 4.86, "O": 62.62}, "method": "One small cell of this glass, which a learned potential quenched from the melt. r²SCAN in the DFT code relaxed the atoms without spin, in a cell whose volume the potential had set, and HSE06 was run on the result. A gap lies between a cell's highest filled and lowest empty levels at Γ, so tail and defect states count. The formation energy is from the elements' crystals and O₂ and N₂ molecules, with no correction. The quench is many orders of magnitude faster than any real melt's, and the glass has no hydrogen or pores, so a deposited film may be denser or lighter. This composition may crystallise or unmix when it is really melted.", "check_against_measurements": "None of these values has been checked against measurements.", "atoms_in_the_cell": {"Mg": 12, "O": 52, "Si": 15, "Ta": 4}, "shows_crystalline_order": false, "formation_energy_ev_per_atom": -2.934, "r2scan_gap_ev": 3.341, "hse06_gap_ev": 4.527, "relaxation": {"converged": true, "steps": 8, "energy_change_ev": -0.134, "largest_force_left_ev_per_angstrom": 0.026}, "structure_from_the_learned_potential": {"cubic_cell_side_angstrom": 10.369, "positions_angstrom": {"Mg": [[0.932, 6.072, 2.913], [8.346, 8.185, 2.272], [7.444, 2.71, 8.911], [2.368, 8.202, 4.598], [0.487, 8.556, 1.035], [9.929, 8.434, 8.136], [7.369, 6.829, 5.305], [4.263, 5.815, 4.707], [10.307, 2.91, 7.285], [3.992, 2.171, 8.859], [1.659, 3.613, 5.144], [1.048, 0.466, 9.44]], "O": [[6.66, 7.577, 7.067], [8.834, 0.305, 4.553], [6.055, 3.14, 2.837], [5.537, 3.403, 9.282], [9.609, 6.646, 1.732], [9.911, 9.528, 9.908], [4.611, 1.152, 1.788], [4.319, 1.803, 4.329], [6.041, 3.044, 5.795], [8.012, 1.149, 9.806], [6.058, 6.146, 9.24], [7.894, 9.324, 8.4], [9.176, 6.907, 6.613], [9.049, 6.876, 9.341], [3.283, 6.67, 3.285], [0.777, 6.808, 4.742], [6.81, 10.008, 6.023], [3.466, 7.172, 5.952], [0.522, 4.801, 10.285], [3.529, 5.749, 8.181], [1.144, 1.906, 6.064], [3.078, 9.557, 3.354], [8.158, 4.528, 9.403], [1.795, 10.079, 0.847], [4.187, 8.274, 1.202], [3.567, 4.093, 5.247], [1.788, 7.117, 1.362], [4.073, 5.688, 0.899], [7.318, 5.125, 6.677], [1.494, 2.654, 1.161], [2.953, 3.659, 9.674], [0.933, 9.913, 4.884], [10.024, 9.255, 2.675], [1.217, 6.985, 7.366], [3.136, 8.286, 8.412], [6.462, 0.515, 3.531], [3.933, 2.156, 7.005], [8.367, 2.807, 7.009], [7.484, 8.408, 4.05], [0.288, 1.513, 3.159], [9.46, 3.51, 1.674], [0.409, 4.647, 6.338], [0.699, 2.432, 9.031], [3.12, 0.456, 9.087], [5.24, 9.739, 7.998], [2.899, 10.053, 6.498], [0.537, 10.119, 7.551], [7.477, 5.1, 1.874], [1.022, 4.096, 3.342], [7.624, 9.115, 0.759], [8.04, 3.963, 4.411], [6.151, 5.652, 4.116]], "Si": [[1.392, 3.441, 10.098], [7.377, 9.973, 4.511], [1.372, 0.32, 6.29], [3.609, 9.775, 7.964], [0.443, 2.925, 2.376], [6.914, 4.477, 3.267], [8.286, 9.959, 9.954], [4.44, 2.768, 5.659], [3.356, 6.933, 1.687], [6.619, 9.179, 7.384], [5.402, 1.679, 3.133], [10.214, 0.059, 3.744], [2.875, 7.027, 7.432], [7.504, 3.663, 5.95], [0.271, 6.261, 6.185]], "Ta": [[4.549, 4.996, 9.578], [3.445, 9.973, 1.663], [7.687, 6.178, 8.287], [9.079, 5.13, 0.681]]}}, "structure_relaxed_by_dft": {"cubic_cell_side_angstrom": 10.369, "positions_angstrom": {"Mg": [[0.938, 6.056, 2.907], [8.331, 8.199, 2.26], [7.428, 2.711, 8.932], [2.352, 8.192, 4.592], [0.507, 8.546, 1.017], [9.896, 8.468, 8.104], [7.36, 6.834, 5.316], [4.266, 5.804, 4.682], [10.293, 2.889, 7.271], [3.965, 2.208, 8.874], [1.66, 3.62, 5.149], [1.053, 0.464, 9.432]], "O": [[6.63, 7.584, 7.058], [8.835, 0.314, 4.5], [6.044, 3.113, 2.888], [5.506, 3.44, 9.287], [9.595, 6.628, 1.729], [9.921, 9.513, 9.894], [4.586, 1.143, 1.816], [4.313, 1.788, 4.376], [6.032, 3.1, 5.804], [8.029, 1.149, 9.795], [6.041, 6.185, 9.299], [7.882, 9.293, 8.418], [9.196, 6.951, 6.655], [8.991, 6.868, 9.387], [3.244, 6.661, 3.279], [0.773, 6.791, 4.751], [6.868, 10.019, 6.033], [3.478, 7.182, 5.927], [0.48, 4.786, 10.278], [3.563, 5.754, 8.14], [1.152, 1.904, 6.053], [3.041, 9.535, 3.326], [8.127, 4.545, 9.374], [1.815, 10.063, 0.838], [4.186, 8.26, 1.208], [3.565, 4.099, 5.274], [1.784, 7.085, 1.323], [4.079, 5.664, 0.925], [7.374, 5.137, 6.686], [1.495, 2.652, 1.133], [2.936, 3.715, 9.666], [0.929, 9.9, 4.879], [10.043, 9.231, 2.656], [1.248, 6.989, 7.364], [3.18, 8.312, 8.391], [6.435, 0.484, 3.543], [3.952, 2.152, 7.03], [8.35, 2.786, 7.032], [7.497, 8.402, 4.053], [0.314, 1.493, 3.127], [9.481, 3.517, 1.681], [0.389, 4.651, 6.351], [0.715, 2.43, 9.011], [3.13, 0.475, 9.085], [5.254, 9.791, 7.973], [2.902, 10.065, 6.483], [0.539, 10.127, 7.538], [7.485, 5.041, 1.88], [1.044, 4.077, 3.34], [7.628, 9.144, 0.775], [8.061, 3.948, 4.429], [6.161, 5.634, 4.112]], "Si": [[1.381, 3.445, 10.079], [7.386, 9.966, 4.506], [1.376, 0.317, 6.274], [3.626, 9.819, 7.947], [0.467, 2.915, 2.371], [6.921, 4.434, 3.287], [8.297, 9.96, 9.963], [4.439, 2.778, 5.684], [3.345, 6.927, 1.683], [6.625, 9.187, 7.384], [5.375, 1.653, 3.163], [10.225, 0.046, 3.716], [2.903, 7.051, 7.418], [7.518, 3.661, 5.966], [0.272, 6.264, 6.206]], "Ta": [[4.53, 5.023, 9.582], [3.452, 9.957, 1.657], [7.654, 6.207, 8.307], [9.072, 5.122, 0.681]]}}, "run_times": ["a learned potential's quench at 7 K/ps in LAMMPS, 4 melts to a run, 4 runs (399 to 402 atoms): 3,949 to 3,991 s each on 4 vCPUs (AMD EPYC).", "a learned potential's quench of 6 small cells in LAMMPS (80 atoms): 281 s on 4 vCPUs (Intel Xeon).", "r²SCAN relaxation, 6 runs (78 to 83 atoms): 25 to 115 s each on 16 vCPUs (AMD EPYC, Intel Xeon).", "r²SCAN single point, 6 runs (78 to 83 atoms): 6 to 27 s each on 16 vCPUs (AMD EPYC, Intel Xeon).", "HSE06 single point, 6 runs (78 to 83 atoms): 13 to 38 s each on 16 vCPUs (AMD EPYC, Intel Xeon)."]}